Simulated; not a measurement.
{"formula": "ScIr3Ge7", "space_group": "R-3c", "property": "orbital make-up of the electronic states", "method": {"name": "r²SCAN, with Löwdin's projections of the states", "program": "our DFT code", "known_error": "In our tests on 61 crystals, our DFT code and VASP agreed within 0.05 eV on a centre and 1 point on a share nine times in ten, but another choice of orbitals often changes a share by 10 to 60% of itself, and typically moves a centre by 0.1 eV, or by 0.3 for an early metal's d and 0.7 for a metal's p."}, "notes": ["Our DFT code projects the states on free atoms' orbitals, made orthogonal by Löwdin's method, and our own script averages over energy, so counts and shares are approximate.", "A shell's centre is the mean energy of the middle 80% of its filled states, over all its element's atoms, and its marks are the means around their 10% and 90% points. Its count includes its share of the bonds, so a formally empty shell has one too.", "Energies are from the Fermi level, and states are counted down to −12 eV, or −17 for Sc 3d, Ge 4s and Ge 4p. A shell may have gaps between its marks, so its centre is a mean and needn't be a level. Weight in a distant band can pull a mark far out, and the centre too.", "Densities of states are of both spins, and are converged to about 5%, except beside narrow peaks and in dips. Those at the Fermi level are averaged over about 0.1 eV, so beside a steep edge they take in its tail.", "The rest of the states lies in shells that aren't named, such as most elements' outer s, or in no orbital, as between the atoms. Most metals' empty p shells aren't projected on, so their neighbours' counts and shares take in part of that weight.", "The d shell of Sc is wide enough to take in part of the neighbours' states, so its weight in the filled states and at the Fermi level can be too high.", "These states are calculated without spin–orbit coupling, which would split Ir 5d."], "structure": {"cell": {"a": 7.806, "c": 20.607}, "sites": [["Sc", "6b", 0, 0, 0], ["Ir", "18e", 0.3214, 0, 0.25], ["Ge", "6a", 0, 0, 0.25], ["Ge", "36f", 0.0134, 0.2077, 0.1361]], "relaxed_in": "r²SCAN", "starting_structure": "a guess, made by putting other elements into another crystal's structure, and relaxing or resizing it with learned potentials"}, "values": {"filled_shells": {"Sc 3d": {"electrons_per_atom": 1.7, "centre_eV": -3.26, "lower_mark_eV": -7.7, "upper_mark_eV": -1.3}, "Ir 5d": {"electrons_per_atom": 8.0, "centre_eV": -4.2, "lower_mark_eV": -6.9, "upper_mark_eV": -2.3}, "Ge 4s": {"electrons_per_atom": 1.4, "centre_eV": -9.57, "lower_mark_eV": -13.2, "upper_mark_eV": -3.5}, "Ge 4p": {"electrons_per_atom": 2.7, "centre_eV": -5.1, "lower_mark_eV": -10.6, "upper_mark_eV": -1.7}}, "states_at_the_fermi_level_per_eV_per_atom": 0.08, "mean_states_per_eV_per_atom_in_ranges_from_the_fermi_level": {"−1.5 to 0 eV": 0.18, "−0.3 to 0 eV": 0.033, "0 to 0.3 eV": 0.46, "0 to 1.5 eV": 0.73}, "shares_at_the_fermi_level_percent": {"Ge 4p": 32, "Ir 5d": 27, "Sc 3d": 22, "Ge 4s": 13, "the rest": 6}, "states_at_the_fermi_level_per_eV_per_atom_of_its_element": {"Sc 3d": 0.19, "Ir 5d": 0.08, "Ge 4s": 0.016, "Ge 4p": 0.04}}, "ground_state": {"method": "r²SCAN", "program": "our DFT code", "energy_above_hull_meV_per_atom": 50, "magnetic_order": "none"}, "notes_on_the_results": {"notes": ["Within 1.5 eV of the Fermi level the density of states, per eV and atom and averaged over about 0.1 eV, is highest (1.01) at +0.45 eV. Within 1.5 eV of the Fermi level it is lowest (0.031) at −0.15 eV."]}, "run_times": {"this_property": ["Our DFT code, r²SCAN single point with density of states (22 atoms, 6×6×6 k-mesh, 10×10×10 k-mesh for the density of states): 87 s on 16 vCPUs (Intel Xeon)."]}}